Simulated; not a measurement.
{"material": "P6₃mc AlN(10-10) on Cmc2₁ Al₄CO₄(110)", "family": "junctions of semiconductors and insulators", "design": {"substrate": "Al4CO4", "film": "AlN", "fit": 1}, "method": "One abrupt interface between two stoichiometric slabs in vacuum, at 0 K, with the film strained to the substrate. Indices are on the axes of each space group's standard setting. Each crystal was relaxed beforehand in r²SCAN+rVV10 in VASP. The learned potential PET-MAD ranked its faces and endings, and with D3 chose the arrangement, and but for magnetic metals and some other magnets set the film's thinning and inner displacements and each slab's far face, which DFT holds as they are. r²SCAN+rVV10 in our DFT code (PAW, 480 eV, dipole correction) relaxed up to 6 Å on each side of the interface, and the same atoms of each slab alone, for up to three pairs of endings. The values are those of the pair with the highest work of separation less the cost of its two cuts, which is the potential's less what the bare slabs gain in DFT. Band edges are those of the unstrained bulk crystals in HSE06, plus any spin–orbit shift from r²SCAN in VASP, lined up by the atoms' potentials in each slab's middle, and followed to the interface along any field there.", "check_against_measurements": {"summary": "The valence offsets were compared with published measurements on 103 pairs, whatever face was measured, and the conduction offsets on 40, many of them derived from measured gaps. They were 0.91 and 0.93 eV off (root mean square). Half of the valence offsets were within 0.38 eV, but 19 missed by over 1 eV, and the worst by 3.9 eV. Sorted afterwards, those with a face that is said to be made neutral by a partly filled plane, or with a warning of a field, did no better than predicting no change, and those with a gap of over 6 eV were about 1.2 eV off. The work and the dipole are unchecked. About a fifth of the library was added after this comparison: most of its magnets, ordered alloys and semimetals, every crystal of over 24 atoms, and those with Pr, Nd or a noble gas.", "properties": {"valence offset": {"bar": "missed, with a mean error in a change of 0.92 eV, against a bar of 0.35 and 1.76 for predicting no change", "least_change_taken_as_resolved": "0.95 eV"}, "conduction offset": {"bar": "missed, with a mean error in a change of 0.70 eV, against a bar of 0.35 and 1.42 for predicting no change", "least_change_taken_as_resolved": "0.95 eV"}}}, "warnings": ["Nothing tests how far the two crystals would react in time, or whether this interface could be grown. Other faces, endings or oxygen contents can give very different values."], "substrate": {"formula": "Al4CO4", "space_group": "Cmc2_1", "lattice_lengths_A": [5.732, 8.5, 9.073], "face": "(110)", "cells_in_the_ending": 1, "outer_planes_before_relaxing": "O, Al₂ at 0.7 Å, O at 1.2 Å, CO₂ at 1.8 Å", "on_the_relaxed_bare_face": "each element's outermost atom lies at a depth of 0.0 Å for O, 0.8 Å for Al and 1.8 Å for C", "hse06_gap_eV": 5.21, "r2scan_rvv10_gap_without_spin_orbit_coupling_eV": 4.27, "spin_orbit_coupling_included": false, "bare_ionisation_energy_eV": 7.4, "bare_electron_affinity_eV": 2.19}, "film": {"formula": "AlN", "space_group": "P6_3mc", "lattice_lengths_A": [3.102, 3.102, 4.972], "face": "(10-10)", "cells_in_the_ending": 1, "outer_planes_before_relaxing": "AlN, AlN at 0.9 Å, AlN at 2.7 Å", "on_the_relaxed_bare_face": "each element's outermost atom lies at a depth of 0.0 Å for N and 0.2 Å for Al", "note": "The lattice lengths are the unstrained crystal's, and the bare levels the strained film's.", "hse06_gap_eV": 5.64, "r2scan_rvv10_gap_without_spin_orbit_coupling_eV": 4.88, "spin_orbit_coupling_included": false, "bare_ionisation_energy_eV": 6.9, "bare_electron_affinity_eV": 1.26}, "fit": "3 cells of AlN(10-10) on 1 of Al₄CO₄(110), with [0001] along [1-10], in 46.5 Å² and 156 atoms; the film is strained by +3.1% and −2.5% in the plane and +0.1% along its normal", "values": {"valence_offset_eV": -0.08, "conduction_offset_eV": 0.36, "work_of_separation_J_per_m2": 1.7, "shortest_distance_across_A": 1.85, "interface_dipole_eV": -0.57, "alignment": "between types I and II, as the two valence edges are nearly level"}, "standard_errors": {}, "definitions": {"valence_offset_eV": "The film's valence edge less the substrate's.", "conduction_offset_eV": "The film's conduction edge less the substrate's.", "work_of_separation_J_per_m2": "The energy to part the interface into two relaxed slabs, with the film still strained.", "shortest_distance_across_A": "The shortest distance between an atom of the substrate and one of the film.", "interface_dipole_eV": "How far joining raises the film's levels against the substrate's, from where a common vacuum level puts them."}, "search": ["the learned potential PET-MAD, with D3's dispersion, relaxed 32 placings, and has a work of separation of 1.75 J/m² for this one", "Al₄CO₄ ends, before relaxing and in one cell of its face, in O, Al₂ at 0.7 Å, O at 1.2 Å, CO₂ at 1.8 Å", "AlN ends, before relaxing and in one cell of its face, in AlN, AlN at 0.9 Å, AlN at 2.7 Å"], "other_endings": [], "bonding": "shortest distance across 1.85 Å (Al–O, the film's atom first); contacts within 1.17 times their covalent radii and 0.7 Å of both atoms' shortest: Al–O 6.5 per nm² at 1.85–2.08 Å, N–Al 4.3 per nm² at 1.93–2.03 Å, Al–Al 4.3 per nm² at 2.51–2.55 Å", "structure": {"cell_A": [[5.126, 0.0, 0.0], [0.0, 9.073, 0.0], [0.0, 0.0, 51.2]], "symbols": "O Al Al O C O O Al Al Al Al O O C O Al Al O O Al Al O C O O Al Al Al Al O O C O Al Al O O Al Al O C O O Al Al Al Al O O C O Al Al O O Al Al O C O O Al Al Al Al O O C O Al Al O Al N Al N Al N Al N Al N Al N Al N Al N Al N Al N Al N Al N Al N Al N Al N Al N Al N Al N Al N Al N Al N Al N Al N Al N Al N Al N Al N Al N Al N Al N Al N Al N Al N Al N Al N Al N Al N Al N Al N Al N Al N Al N", "substrate_atoms": 72, "positions_from_the_learned_potential_A": [[0.47, 2.81, 6.88], [4.39, 1.92, 7.7], [1.53, 3.63, 7.9], [4.77, 0.34, 8.16], [3.12, 2.97, 8.69], [3.07, 6.01, 8.83], [0.58, 4.89, 8.73], [1.47, 6.34, 9.28], [4.0, 4.62, 9.3], [4.9, 9.05, 9.84], [2.47, 1.87, 10.13], [3.26, 0.31, 10.51], [0.74, 1.4, 10.54], [0.73, 7.49, 10.54], [4.22, 4.81, 11.1], [2.17, 8.34, 11.51], [4.78, 6.43, 11.69], [2.46, 2.72, 11.7], [3.3, 7.24, 12.28], [0.98, 1.89, 12.29], [3.6, 3.8, 12.47], [1.6, 0.3, 12.9], [5.04, 2.94, 13.45], [5.04, 5.94, 13.45], [2.53, 4.84, 13.52], [3.31, 6.43, 13.87], [0.85, 4.53, 14.08], [1.71, 9.06, 14.66], [4.38, 1.9, 14.88], [0.03, 0.3, 15.23], [2.65, 1.41, 15.3], [2.66, 7.48, 15.3], [0.96, 4.84, 15.85], [4.09, 8.34, 16.27], [1.58, 6.43, 16.45], [4.4, 2.71, 16.47], [0.09, 7.24, 17.03], [2.91, 1.9, 17.05], [0.4, 3.8, 17.23], [3.53, 0.3, 17.65], [1.83, 2.94, 18.2], [1.84, 5.94, 18.2], [4.45, 4.84, 18.28], [0.11, 6.43, 18.62], [2.77, 4.53, 18.84], [3.63, 9.06, 19.42], [1.17, 1.9, 19.63], [1.96, 0.3, 19.98], [4.57, 1.41, 20.05], [4.58, 7.48, 20.05], [2.94, 4.75, 20.61], [0.89, 8.32, 21.01], [3.56, 6.36, 21.16], [1.2, 2.69, 21.25], [2.04, 7.16, 21.62], [4.84, 1.89, 21.87], [2.34, 3.76, 22.04], [0.2, 0.23, 22.36], [3.78, 2.97, 23.07], [3.81, 5.92, 22.91], [1.27, 4.82, 23.07], [2.09, 6.43, 23.22], [4.73, 4.56, 23.73], [0.47, 0.08, 24.15], [2.97, 1.9, 24.44], [3.95, 0.48, 24.9], [1.33, 1.54, 24.5], [1.53, 7.56, 24.55], [4.89, 4.94, 25.49], [2.94, 8.21, 25.59], [0.92, 6.29, 25.79], [4.41, 7.29, 26.13], [1.6, 3.93, 44.13], [4.98, 3.93, 44.32], [4.33, 2.42, 43.56], [2.41, 2.42, 43.5], [1.72, 2.42, 41.65], [4.94, 2.42, 41.69], [4.31, 0.91, 40.8], [2.38, 0.91, 40.79], [1.73, 3.93, 39.01], [4.94, 3.93, 39.01], [4.3, 2.42, 38.1], [2.38, 2.42, 38.1], [1.73, 2.42, 36.32], [4.94, 2.42, 36.33], [4.3, 0.91, 35.41], [2.38, 0.91, 35.41], [1.73, 3.93, 33.63], [4.94, 3.93, 33.64], [4.3, 2.42, 32.72], [2.38, 2.42, 32.72], [1.75, 2.44, 30.91], [4.94, 2.43, 30.92], [4.3, 0.9, 30.07], [2.39, 0.92, 30.0], [1.67, 3.96, 28.08], [4.88, 3.97, 28.17], [4.19, 2.39, 27.57], [2.43, 2.44, 27.26], [1.6, 6.96, 44.13], [4.98, 6.96, 44.32], [4.33, 5.44, 43.56], [2.41, 5.44, 43.5], [1.72, 5.44, 41.65], [4.94, 5.44, 41.69], [4.31, 3.93, 40.8], [2.38, 3.93, 40.79], [1.73, 6.96, 39.01], [4.94, 6.96, 39.01], [4.3, 5.44, 38.1], [2.38, 5.44, 38.1], [1.73, 5.44, 36.32], [4.94, 5.44, 36.33], [4.3, 3.93, 35.41], [2.38, 3.93, 35.41], [1.73, 6.96, 33.63], [4.94, 6.96, 33.64], [4.3, 5.44, 32.72], [2.38, 5.44, 32.72], [1.73, 5.42, 30.95], [4.95, 5.4, 30.99], [4.28, 3.96, 30.0], [2.35, 3.96, 29.93], [1.75, 6.96, 28.36], [4.99, 6.82, 28.45], [4.08, 5.47, 27.19], [2.18, 5.56, 27.18], [1.6, 0.91, 44.13], [4.98, 0.91, 44.32], [4.33, 8.47, 43.56], [2.41, 8.47, 43.5], [1.72, 8.47, 41.65], [4.94, 8.47, 41.69], [4.31, 6.96, 40.8], [2.38, 6.96, 40.79], [1.73, 0.91, 39.01], [4.94, 0.91, 39.01], [4.3, 8.47, 38.1], [2.38, 8.47, 38.1], [1.73, 8.47, 36.32], [4.94, 8.47, 36.33], [4.3, 6.96, 35.41], [2.38, 6.96, 35.41], [1.73, 0.91, 33.63], [4.94, 0.91, 33.64], [4.3, 8.47, 32.72], [2.38, 8.47, 32.72], [1.75, 8.49, 30.95], [4.96, 8.47, 30.96], [4.31, 6.91, 30.15], [2.41, 6.95, 30.09], [1.79, 0.95, 28.16], [5.0, 0.87, 28.23], [4.34, 8.31, 27.66], [2.47, 8.47, 27.42]], "relaxed_positions_A": [[0.47, 2.81, 6.88], [4.39, 1.92, 7.7], [1.53, 3.63, 7.9], [4.77, 0.34, 8.16], [3.12, 2.97, 8.69], [3.07, 6.01, 8.83], [0.58, 4.89, 8.73], [1.47, 6.34, 9.28], [4.0, 4.62, 9.3], [4.9, 9.05, 9.84], [2.47, 1.87, 10.13], [3.26, 0.31, 10.51], [0.74, 1.4, 10.54], [0.73, 7.49, 10.54], [4.22, 4.81, 11.1], [2.17, 8.34, 11.51], [4.78, 6.43, 11.69], [2.46, 2.72, 11.7], [3.3, 7.24, 12.28], [0.98, 1.89, 12.29], [3.6, 3.8, 12.47], [1.6, 0.3, 12.9], [5.04, 2.94, 13.45], [5.04, 5.94, 13.45], [2.53, 4.84, 13.52], [3.31, 6.43, 13.87], [0.85, 4.53, 14.08], [1.71, 9.06, 14.66], [4.38, 1.9, 14.88], [0.03, 0.3, 15.23], [2.65, 1.41, 15.3], [2.66, 7.48, 15.3], [0.96, 4.84, 15.85], [4.09, 8.34, 16.27], [1.58, 6.43, 16.45], [4.4, 2.71, 16.47], [0.09, 7.24, 17.03], [2.91, 1.9, 17.05], [0.4, 3.8, 17.23], [3.53, 0.3, 17.65], [1.83, 2.94, 18.2], [1.84, 5.94, 18.2], [4.45, 4.84, 18.28], [0.11, 6.43, 18.62], [2.77, 4.53, 18.84], [3.63, 9.06, 19.42], [1.17, 1.9, 19.63], [1.96, 0.3, 19.98], [4.57, 1.41, 20.05], [4.58, 7.48, 20.05], [2.92, 4.77, 20.61], [0.89, 8.32, 21.0], [3.55, 6.37, 21.16], [1.21, 2.68, 21.25], [2.03, 7.17, 21.65], [4.85, 1.89, 21.85], [2.34, 3.77, 22.03], [0.23, 0.24, 22.38], [3.79, 2.96, 23.05], [3.8, 5.9, 22.92], [1.27, 4.81, 23.09], [2.09, 6.42, 23.24], [4.72, 4.54, 23.73], [0.49, 0.06, 24.15], [3.0, 1.84, 24.35], [3.97, 0.45, 24.92], [1.37, 1.49, 24.57], [1.53, 7.54, 24.59], [4.86, 4.92, 25.53], [2.92, 8.22, 25.62], [0.89, 6.28, 25.81], [4.38, 7.26, 26.19], [1.56, 3.94, 44.21], [4.94, 3.94, 44.41], [4.29, 2.43, 43.64], [2.37, 2.43, 43.58], [1.68, 2.43, 41.74], [4.9, 2.43, 41.78], [4.27, 0.92, 40.88], [2.34, 0.92, 40.87], [1.69, 3.95, 39.09], [4.9, 3.95, 39.1], [4.26, 2.43, 38.19], [2.33, 2.43, 38.18], [1.69, 2.43, 36.4], [4.9, 2.43, 36.41], [4.26, 0.92, 35.5], [2.33, 0.92, 35.49], [1.69, 3.95, 33.71], [4.9, 3.95, 33.72], [4.26, 2.43, 32.81], [2.33, 2.43, 32.8], [1.7, 2.45, 30.98], [4.89, 2.45, 31.0], [4.27, 0.92, 30.14], [2.35, 0.93, 30.08], [1.63, 3.97, 28.15], [4.83, 3.98, 28.24], [4.15, 2.41, 27.63], [2.39, 2.46, 27.39], [1.56, 6.97, 44.21], [4.94, 6.97, 44.41], [4.29, 5.46, 43.64], [2.37, 5.46, 43.58], [1.68, 5.46, 41.74], [4.9, 5.46, 41.78], [4.27, 3.94, 40.88], [2.34, 3.94, 40.87], [1.69, 6.97, 39.09], [4.9, 6.97, 39.1], [4.26, 5.46, 38.19], [2.33, 5.46, 38.18], [1.69, 5.46, 36.4], [4.9, 5.46, 36.41], [4.26, 3.94, 35.5], [2.33, 3.95, 35.49], [1.69, 6.97, 33.71], [4.9, 6.97, 33.72], [4.26, 5.46, 32.81], [2.33, 5.46, 32.8], [1.69, 5.44, 31.02], [4.9, 5.41, 31.07], [4.23, 3.97, 30.07], [2.3, 3.98, 30.02], [1.72, 6.98, 28.41], [4.96, 6.82, 28.52], [4.05, 5.48, 27.23], [2.14, 5.57, 27.24], [1.56, 0.92, 44.21], [4.94, 0.92, 44.41], [4.29, 8.48, 43.64], [2.37, 8.48, 43.58], [1.68, 8.48, 41.74], [4.9, 8.48, 41.78], [4.27, 6.97, 40.88], [2.34, 6.97, 40.87], [1.69, 0.92, 39.09], [4.9, 0.92, 39.1], [4.26, 8.48, 38.19], [2.33, 8.48, 38.18], [1.69, 8.48, 36.4], [4.9, 8.48, 36.41], [4.26, 6.97, 35.5], [2.33, 6.97, 35.49], [1.69, 0.92, 33.71], [4.9, 0.92, 33.72], [4.26, 8.48, 32.81], [2.33, 8.48, 32.8], [1.71, 8.5, 31.03], [4.91, 8.49, 31.04], [4.27, 6.92, 30.22], [2.37, 6.97, 30.16], [1.75, 0.95, 28.24], [4.96, 0.88, 28.3], [4.31, 8.31, 27.71], [2.44, 8.48, 27.48]], "largest_force_eV_per_A": 0.042}, "run_times": ["structure search with the learned potential PET-MAD and D3 (156 atoms): 367 s on 16 vCPUs (AMD EPYC).", "r²SCAN+rVV10 potentials and edges of a bulk crystal in our DFT code, 2 runs (4 to 18 atoms): 4 to 7 s each on 16 vCPUs (AMD EPYC).", "HSE06 band edges of a bulk crystal in our DFT code, 2 runs (4 to 18 atoms): 8 to 10 s each on 16 vCPUs (AMD EPYC, Intel Xeon).", "r²SCAN+rVV10 relaxation of a slab in our DFT code, 3 runs (72 to 156 atoms): 35 to 221 s each on 16 vCPUs (AMD EPYC).", "r²SCAN+rVV10 single point of a slab in our DFT code, 3 runs (72 to 156 atoms): 36 to 125 s each on 16 vCPUs (AMD EPYC)."]}